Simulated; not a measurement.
{"formula": "NbNi12Si3", "space_group": "P4/mmm", "property": "plasma frequency and Fermi velocity", "method": {"name": "r²SCAN", "program": "The DFT code and BoltzTraP2 26.3.1", "known_error": "In our tests on 28 metals, its plasma frequencies missed the measured ones by 13% in the median and were mostly too high, most of all in the magnets Fe and FeSn, at 1.7 and 2.6 times the measured."}, "notes": ["BoltzTraP2 interpolated the bands from 784 irreducible k-points. The sums over the Fermi surface are at 300 K, without spin–orbit coupling. The plasma frequency is Drude's, unscreened. All electrons are taken to have one mean free path λ, which isn't calculated. Correlations that make electrons heavier are left out."], "structure": {"cell": {"a": 3.523, "c": 13.948}, "sites": [["Nb", "1a", 0, 0, 0], ["Ni", "1c", 0.5, 0.5, 0], ["Ni", "1d", 0.5, 0.5, 0.5], ["Ni", "2h", 0.5, 0.5, 0.2551], ["Ni", "4i", 0, 0.5, 0.1329], ["Ni", "4i", 0, 0.5, 0.3775], ["Si", "1b", 0, 0, 0.5], ["Si", "2g", 0, 0, 0.2583]], "relaxed_in": "r²SCAN", "starting_structure": "a guess, made by putting other elements into a known structure and scaling its cell"}, "values": {"plasma_frequency_eV": 2.12, "rms_fermi_velocity_1e5_m_per_s": 2.95, "resistivity_times_mean_free_path_1e-16_ohm_m2": 32.7, "lowest_plasma_frequency_eV": 1.12, "highest_plasma_frequency_eV": 2.48, "resistivity_times_mean_free_path_along_best_axis_1e-16_ohm_m2": 23.9, "resistivity_times_mean_free_path_along_worst_axis_1e-16_ohm_m2": 126}, "ground_state": {"method": "r²SCAN", "program": "dft", "energy_above_hull_meV_per_atom": 15, "magnetic_order": "none"}, "notes_on_the_results": {"notes": ["The plasma frequency is 2.48 eV in the ab plane and 1.12 along c, with a root mean square of 2.12. On their own k-mesh, these sums have 0.21 states per eV and atom at the Fermi level.", "The resistivity times λ is 23.9 × 10⁻¹⁶ Ω m² in the ab plane and 126 along c, with a harmonic mean of 32.7."]}, "run_times": {"this_property": ["r²SCAN single point with band energies, 8 runs (16 atoms, 256 k-points): from 10 s (bands at 63 k-points) to 49 s (bands at 320 k-points) on 16 vCPUs, summing to 3.9 min.", "BoltzTraP2, band interpolation and Boltzmann transport, 4 runs (16 atoms, 11 bands): from 4 s (63 irreducible k-points) to 7 s (784 irreducible k-points) on 4 vCPUs (AMD EPYC), summing to 21 s.", "Together these used 64 vCPU-minutes."]}}